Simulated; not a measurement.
{"material": "amorphous Ge₃₅Sb₇Te₃₁.₉S₂₆.₁", "family": "chalcogenide glasses", "design": {"Ge": 35, "As": 0, "Sb": 7, "Si": 0, "Ga": 0, "chalcogens": {"Te": 55, "S": 45}}, "nominal_atomic_percent": {"Ge": 35, "Sb": 7, "Te": 31.9, "S": 26.1}, "method": "One small cell of this glass, which a learned potential quenched from the melt. r²SCAN-D3 in the DFT code relaxed the atoms without spin, in a cell whose volume the potential had set, and HSE06 was run on the result. A gap lies between a cell's highest filled and lowest empty levels at Γ. The gap without tail states leaves about four orbitals per hundred atoms out of each band. The formation energy is from the elements' crystals, with no correction. The quench is many orders of magnitude faster than any real melt's, and the glass has no hydrogen or pores, so a deposited film may be denser or lighter. This composition may crystallise or unmix when it is really melted. In tests r²SCAN-D3 lowered the potential's resting cells by 20 to 75 meV/atom, so the potential's structures are approximate.", "check_against_measurements": "None of these values has been checked against measurements.", "atoms_in_the_cell": {"Ge": 28, "S": 21, "Sb": 6, "Te": 25}, "shows_crystalline_order": false, "formation_energy_ev_per_atom": -0.063, "r2scan_gap_ev": 0.441, "r2scan_gap_without_tail_states_ev": 1.065, "hse06_gap_ev": 0.68, "hse06_gap_without_tail_states_ev": 1.357, "relaxation": {"converged": true, "steps": 11, "energy_change_ev": -1.558, "largest_force_left_ev_per_angstrom": 0.042}, "structure_from_the_learned_potential": {"cubic_cell_side_angstrom": 13.397, "positions_angstrom": {"Ge": [[6.318, 12.395, 4.808], [10.009, 1.874, 1.32], [10.97, 7.13, 7.858], [10.319, 4.152, 11.527], [5.011, 10.072, 7.662], [11.213, 12.774, 3.975], [13.242, 2.299, 3.324], [0.508, 7.147, 5.825], [7.681, 12.476, 13.045], [7.79, 9.24, 10.643], [11.872, 1.079, 8.691], [11.07, 5.622, 4.265], [3.085, 11.698, 7.375], [0.918, 12.001, 9.691], [12.97, 3.977, 7.27], [0.197, 12.749, 1.27], [12.056, 9.25, 2.365], [3.321, 13.053, 12.466], [8.711, 10.543, 6.692], [5.674, 1.58, 0.968], [5.626, 12.56, 11.691], [2.909, 7.301, 0.077], [6.135, 6.426, 8.496], [8.458, 5.467, 9.159], [7.213, 7.81, 5.113], [12.283, 11.752, 6.242], [4.489, 8.675, 11.2], [3.855, 6.63, 5.645]], "S": [[0.165, 13.308, 3.599], [6.435, 7.377, 11.134], [8.256, 3.68, 10.526], [13.275, 5.083, 4.796], [6.084, 0.761, 10.2], [2.609, 13.29, 8.929], [4.372, 8.964, 0.127], [1.931, 3.728, 7.205], [7.298, 0.083, 1.628], [12.33, 12.985, 10.347], [9.66, 0.955, 8.481], [12.582, 3.012, 9.458], [9.287, 0.375, 12.118], [5.614, 10.65, 10.405], [11.23, 7.852, 0.829], [13.198, 6.304, 8.031], [12.908, 0.545, 6.814], [10.701, 10.801, 7.711], [6.108, 5.875, 6.063], [3.987, 5.416, 12.854], [8.025, 8.484, 7.25]], "Sb": [[9.539, 12.467, 10.022], [11.966, 5.6, 1.438], [2.553, 4.804, 9.275], [4.422, 2.022, 5.993], [5.529, 2.692, 11.6], [2.255, 3.826, 0.275]], "Te": [[8.317, 9.969, 13.233], [10.229, 6.844, 10.603], [0.169, 5.106, 12.087], [1.723, 11.035, 11.961], [11.469, 8.348, 4.864], [2.566, 2.028, 11.434], [1.762, 6.9, 2.408], [9.844, 4.771, 6.962], [0.966, 7.748, 11.753], [12.702, 1.964, 0.622], [1.232, 9.645, 2.41], [3.517, 3.625, 3.8], [4.788, 9.204, 5.007], [6.846, 12.198, 7.511], [0.853, 10.232, 7.642], [3.469, 0.166, 1.59], [10.543, 2.097, 4.045], [7.054, 1.591, 5.046], [3.426, 7.451, 8.278], [5.954, 3.751, 2.511], [11.054, 11.589, 1.467], [9.35, 4.523, 0.748], [3.293, 12.934, 5.056], [5.21, 3.884, 8.83], [8.635, 10.906, 4.133]]}}, "structure_relaxed_by_dft": {"cubic_cell_side_angstrom": 13.397, "positions_angstrom": {"Ge": [[6.435, 12.374, 4.998], [10.0, 2.077, 1.19], [10.963, 7.065, 7.65], [10.358, 4.237, 11.44], [5.185, 9.832, 7.7], [11.272, 13.165, 4.081], [13.248, 2.569, 2.884], [0.64, 6.966, 5.933], [7.61, 12.396, 13.129], [7.7, 9.306, 10.669], [11.952, 0.924, 8.701], [11.246, 5.714, 4.36], [3.244, 11.531, 7.442], [1.002, 11.871, 9.744], [12.906, 3.771, 7.194], [0.153, 12.997, 1.287], [11.962, 9.528, 2.571], [3.228, 13.009, 12.548], [8.799, 10.405, 6.63], [5.543, 1.358, 0.903], [5.546, 12.582, 11.755], [2.855, 7.368, 0.173], [6.095, 6.389, 8.568], [8.454, 5.402, 9.087], [7.372, 7.597, 5.145], [12.242, 11.608, 6.087], [4.418, 8.65, 11.298], [3.912, 6.689, 5.639]], "S": [[0.191, 0.284, 3.567], [6.373, 7.381, 11.047], [8.324, 3.632, 10.459], [0.061, 5.113, 4.65], [5.958, 0.752, 10.208], [2.693, 13.143, 9.008], [4.44, 8.878, 0.227], [1.918, 3.606, 7.104], [7.314, 0.07, 1.676], [12.412, 12.825, 10.341], [9.721, 0.9, 8.56], [12.671, 2.846, 9.444], [9.087, 0.336, 12.047], [5.494, 10.666, 10.53], [11.302, 8.126, 0.885], [13.138, 6.082, 8.009], [12.949, 0.359, 6.821], [10.718, 10.849, 7.713], [6.087, 5.801, 6.071], [3.809, 5.429, 12.96], [8.147, 8.373, 7.286]], "Sb": [[9.41, 12.377, 9.998], [11.795, 5.847, 1.571], [2.562, 4.675, 9.136], [4.517, 1.878, 6.139], [5.58, 2.712, 11.631], [1.944, 3.903, 0.183]], "Te": [[8.198, 9.932, 13.302], [10.215, 6.922, 10.395], [13.368, 5.347, 12.062], [1.591, 10.984, 12.109], [11.531, 8.347, 5.094], [2.685, 2.12, 11.455], [1.705, 7.211, 2.49], [9.624, 4.927, 6.675], [1.303, 7.696, 11.449], [12.591, 1.989, 0.132], [1.23, 9.917, 2.522], [3.529, 3.478, 3.925], [4.999, 9.206, 5.035], [6.943, 11.975, 7.7], [0.842, 10.202, 7.75], [3.379, 0.009, 1.697], [10.661, 2.536, 3.815], [7.077, 1.581, 5.1], [3.481, 7.351, 8.332], [5.686, 3.582, 2.322], [11.0, 11.988, 1.587], [9.322, 4.757, 0.617], [3.322, 12.838, 5.141], [5.241, 3.815, 8.857], [8.71, 10.847, 4.125]]}}, "run_times": ["a learned potential's quench at 0.5 K/ps in LAMMPS, 4 melts to a run, 4 runs (399 to 401 atoms): 8,792 to 9,009 s each on 4 vCPUs (AMD EPYC).", "a learned potential's quench of 6 small cells in LAMMPS (81 atoms): 309 s on 4 vCPUs (AMD EPYC).", "r²SCAN-D3 relaxation, 6 runs (78 to 82 atoms): 78 to 334 s each on 16 vCPUs (AMD EPYC, Intel Xeon).", "r²SCAN-D3 single point, 6 runs (78 to 82 atoms): 8 to 14 s each on 16 vCPUs (AMD EPYC).", "HSE06 single point, 6 runs (78 to 82 atoms): 26 to 42 s each on 16 vCPUs (AMD EPYC)."]}